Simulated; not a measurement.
{"formula": "Ba4RhSbO8", "space_group": "Cmmm", "property": "elastic stiffness", "method": {"name": "r²SCAN, from the stresses under strains of about 1% with the atoms relaxed, at 0 K", "program": "dft", "known_error": "In our tests of r²SCAN on semiconductors and insulators without moments, the bulk modulus was typically 6% from the measured one (167 crystals), and the shear modulus 4%, mostly too high (57)."}, "notes": ["The constants are the independent ones, in Voigt's notation, with x along a and y in the plane of a and b.", "The first three moduli are a polycrystal's, as Hill's means of Reuss's and Voigt's bounds, and they give the sound speeds and the Debye temperature. The hydrostatic bulk modulus is a single crystal's, in the limit of zero pressure. The minimum conductivity is Cahill's estimate of what vibrations alone would carry in the same solid fully disordered, at high temperature, and isn't the crystal's.", "An elastically stable crystal can still have unstable vibrations.", "The values leave out spin–orbit coupling."], "caution": "The crystal's structure or ground state is in some doubt; see the notes after the results.", "values": {"bulk_modulus_GPa": 113, "shear_modulus_GPa": 57.6, "young_modulus_GPa": 148, "poisson_ratio": 0.28, "elastically_stable": true, "elastic_constants_GPa": {"C11": 206, "C12": 59.4, "C13": 83.2, "C22": 194, "C23": 62.0, "C33": 207, "C44": 40.6, "C55": 84.9, "C66": 41.1}, "density_g_per_cm3": 6.78, "hydrostatic_bulk_modulus_GPa": 112, "bulk_modulus_bounds_GPa": [112, 113], "shear_modulus_bounds_GPa": [55.1, 60.1], "universal_anisotropy_index": 0.47, "bulk_over_shear_modulus": 1.95, "young_moduli_along_x_y_z_GPa": [166, 169, 165], "linear_compressibilities_along_x_y_z_per_TPa": [2.78, 3.45, 2.68], "longitudinal_sound_speed_km_per_s": 5.29, "transverse_sound_speed_km_per_s": 2.92, "mean_sound_speed_km_per_s": 3.25, "debye_temperature_K": 386, "minimum_lattice_thermal_conductivity_W_per_m_K": 0.98}, "structure": {"cell": {"a": 5.76, "b": 13.321, "c": 5.76}, "sites": [["Ba", "4i", 0, 0.3535, 0], ["Ba", "4j", 0, 0.144, 0.5], ["Rh", "2a", 0, 0, 0], ["Sb", "2c", 0.5, 0, 0.5], ["O", "4i", 0, 0.158, 0], ["O", "4j", 0, 0.3509, 0.5], ["O", "8o", 0.2535, 0, 0.2576]], "relaxed_in": "r²SCAN", "starting_structure": "a guess, made by putting other elements into another crystal's structure, and relaxing or resizing it with learned potentials"}, "ground_state": {"method": "r²SCAN", "program": "dft", "energy_above_hull_meV_per_atom": 0, "magnetic_order": "none"}, "notes_on_the_results": {"notes": ["The remaining notes are on the crystal's structure and ground state.", "In our tests on compounds of Rh, Ir, Pd, Pt or Au with oxygen or a halogen, so narrow a gap in r²SCAN was typically 45 to 65% narrower than HSE06's, which may itself be too wide."]}, "run_times": {"this_property": ["r²SCAN relaxation in a fixed cell for the elastic constants, 7 runs (14 atoms, 256 k-points): from 15 s (1 step) to 85 s (5 steps) on 16 vCPUs (AMD EPYC), summing to 4.8 min."]}}